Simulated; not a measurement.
{"reaction": "Si(CH3)2(N(CH3)2)2 + Si(OCH3)(OSiH3)3 → Si(CH3)2(N(CH3)2)(OSi(OSiH3)3) + N(CH3)3", "site": "Si(OCH3)(OSiH3)3 stands for a methoxy group. The surface is silica.", "what": "Exchange. It breaks Si–N and C–O, and makes Si–O and C–N.", "about": "In area-selective deposition, unwanted growth often starts at a few sites or flaws of the surface that should stay bare. This is one first reaction at such a site, of a precursor, a fragment of one, an inhibitor, a co-reactant or a by-product. The second reactant is a small molecule that stands for one site of a surface, and its other groups only cap the bonds that would go on into the solid. It's free in the gas, so it lacks the solid's stiffness, crowding and neighbouring sites, and a cap that bends round and binds can set a value or a trend. Each molecule is taken as a monomer, though some dimerise, as many of Al's do. The entropies and rates are those of two free molecules, so they don't give a chance of sticking to a surface. The reaction was listed by rule, so the same pair may react faster in another way, and its molecules may never have been made. A complex may be held by a cap, and needn't be the lowest. Formulas show which atoms were joined at the start, and no multiple bonds.", "method": {"program": "PySCF 2.15.1, in Gaussian basis sets with density fitting. Elements beyond Kr have scalar-relativistic core potentials, and lighter ones no relativity.", "search": "The learned potential OrbMol-v2 searched each molecule's shapes, conformers and spins. It sought the path from random guesses with the bonds half made, and by drawing the free molecules together, and followed each saddle down on both sides. Isomers of one complex are taken to interconvert freely.", "structures": "The lowest few forms of each molecule and the lowest path's saddles were relaxed in ωB97X-D3(BJ), in def2-TZVP with def2-SVP on C and H. So were that path's intermediates, and the reactants' complex and the deepest one where the potential binds them by over 34 kJ/mol, in one whole spin. That functional also gave the harmonic vibrations (by finite differences), the dipoles, the Mayer bond orders and the Hirshfeld charges, whose free atoms are spherical, spin-restricted Hartree–Fock ones.", "energies": "Single points on those structures in def2-TZVPD, with no counterpoise correction. ωB97M-V is the main method, and each molecule has the spin that is lowest in it. Open shells are unrestricted, and so is a singlet saddle, pair's complex or molecule with a partly filled d shell, where ωB97X-D3(BJ) finds that lower. Those states were tested for stability only in that functional, from which the others start. The d⁰ molecules of Cr, Ru and Os were tested too, unless a doubt says otherwise, but are taken as open shells only where all four functionals prefer that by 8 kJ/mol or more, since exact exchange favours it. Other singlet molecules are restricted and untested. r²SCAN has no exact exchange, and usually puts barriers too low. Spin–orbit coupling is left out, but for the levels of free O, OH and halogen atoms, which are from separate first-order PBE0 runs in our DFT code.", "thermal_terms": "Ideal gases at 1 bar, of rigid rotors with unscaled harmonic vibrations, each in one conformer. The entropy of modes under about 100 cm⁻¹ is damped by Grimme's formula. All the methods share these terms.", "rates": "Transition-state theory from the free reactants over each saddle, with Eckart's tunnelling. That is in series with their meeting, as hard spheres 5 Å across, and with the products' parting, by detailed balance with such a meeting (or for a single product, with its falling apart at kT/h). They're forward rates, in the limit of high pressure, with any complex in a steady state. An error of 10 kJ/mol changes one eightfold at 300 °C. The shared entropies' error can be tenfold too, and isn't in the spread."}, "known_errors": ["Against measurements on small molecules, ωB97M-V missed three of our five marks. Its reaction enthalpies are off by 7 kJ/mol on average (8%) in 27 cases with no transition metal, which passed, and by 20 (24%) in 14 with one, which missed. Its 16 rates of abstraction are off threefold on average, which passed. Its 12 other rates are off twentyfold, and their changes between like cases by 106%, which missed. The worst are its only two of transition metals: Ti(NMe2)4 with NH3 is ten million times too slow, for no known reason, and Fe(CO)4 with H2, which changes spin, 20,000 times too fast. Its 20 activation energies are off by 7 kJ/mol (42%), which missed. In that order CCSD(T), which lacks that Ti case, is off by 6%, 16%, elevenfold, eightfold and 21%. Four more cases have no calculated rate. Nearly all the rates are of silanes and germanes, and none is of Mo, W, Ru, Rh or Ir, nor of an exchange between centres, a silylation, an addition to an oxo or a transfer of O.", "In 47 random cases with a rate, most of them small, a separate search from other random starts gave one over ten times higher in 1 (2%), by 300,000 times, and over ten times lower in 2.", "DFT refines only the potential's lowest saddle for a stage, unless that fails. ", "No site's model was checked against a measurement on a surface. So a small difference between two sites may be chance."], "molecules": {"Si(CH3)2(N(CH3)2)2": {"spin": "singlet", "reacting_bonds": ["Si–N 1.73 Å, order 1.09"], "charges_e": ["Si +0.43"], "dipole_D": 0.1, "symmetry_number": 2}, "Si(OCH3)(OSiH3)3": {"spin": "singlet", "reacting_bonds": ["C–O 1.42 Å, order 0.87"], "charges_e": ["C -0.02"], "dipole_D": 1.13, "symmetry_number": 1}, "Si(CH3)2(N(CH3)2)(OSi(OSiH3)3)": {"spin": "singlet", "reacting_bonds": ["Si–O 1.66 Å, order 1.07"], "charges_e": ["Si +0.47"], "dipole_D": 2.49, "symmetry_number": 1}, "N(CH3)3": {"spin": "singlet", "reacting_bonds": ["C–N 1.45 Å, order 1.01"], "charges_e": ["C -0.07"], "dipole_D": 0.68, "symmetry_number": 3}}, "reaction_enthalpy_at_298_K_kJ_mol": {"ωB97M-V": -122.4, "PW6B95-D3(BJ)": -125.2, "PBE0-D3(BJ)": -118.9, "r²SCAN-D4": -122.4, "range": "6.3 kJ/mol, 5% of their mean size", "signs": "agree"}, "of_which_zero_point_kJ_mol": 6.0, "reaction_entropy_at_298_K_J_mol_K": -69.9, "ωB97M-V_reaction_free_energy_at_1_bar_kJ_mol": {"100 °C": -97.6, "200 °C": -92.6, "300 °C": -87.9, "400 °C": -83.4}, "paths": [{"whole_spin": "singlet", "tries": 272, "path": "The lowest found. A lower one may exist.", "stages": [{"saddle_between": "the reactants' complex and the products' complex, by descents on the potential, whose saddle is like this one", "imaginary_mode_cm-1": "673i", "enthalpy_over_the_free_reactants_at_298_K_kJ_mol": {"ωB97M-V": 258.7, "PW6B95-D3(BJ)": 253.1, "PBE0-D3(BJ)": 264.2, "r²SCAN-D4": 241.5, "range": "22.7 kJ/mol, 9% of their mean size", "signs": "agree"}, "of_which_zero_point_kJ_mol": 5.8, "entropy_at_298_K_J_mol_K": -246.6, "parting": ["Si–N 1.83 Å, order 0.74", "C–O 1.99 Å, order 0.34"], "forming": ["Si–O 2.46 Å, order 0.14", "C–N 2.06 Å, order 0.44"], "charge_on_the_first_reactants_atoms_e": 0.18, "structure_Å": "C 0.00 0.00 0.00; H 0.77 0.31 0.74; H -0.02 0.75 -0.80; H 0.31 -0.97 -0.43; N -1.30 -0.08 0.65; C -1.30 -1.14 1.66; H -0.45 -1.01 2.35; H -2.23 -1.10 2.24; H -1.20 -2.14 1.19; Si -2.73 -0.08 -0.50; C -2.05 -1.18 -1.89; H -1.13 -0.83 -2.39; H -1.85 -2.19 -1.50; H -2.83 -1.28 -2.67; C -4.24 -1.02 0.06; H -5.07 -0.34 0.32; H -4.58 -1.69 -0.74; H -4.03 -1.64 0.95; N -3.03 1.45 -1.22; C -4.05 2.38 -0.76; H -4.57 2.81 -1.63; H -3.62 3.21 -0.16; H -4.78 1.87 -0.13; C -2.17 2.03 -2.22; H -2.75 2.43 -3.07; H -1.57 2.88 -1.82; H -1.46 1.29 -2.63; C -1.34 1.70 1.69; H -1.26 2.26 0.76; H -1.81 2.28 2.49; H -0.38 1.29 2.05; O -3.21 1.05 1.62; Si -4.21 1.03 2.85; O -4.30 -0.43 3.61; Si -5.59 -1.38 3.95; H -6.61 -0.65 4.74; H -5.09 -2.53 4.74; H -6.22 -1.89 2.70; O -5.76 1.38 2.42; Si -6.66 2.75 2.49; H -6.77 3.23 3.89; H -8.01 2.44 1.96; H -6.04 3.82 1.66; O -3.76 2.14 3.99; Si -3.98 2.19 5.61; H -5.24 1.50 6.00; H -4.04 3.61 6.03; H -2.84 1.53 6.30"}]}], "rates": {"°C": [100, 200, 300, 400], "log10_rate_constant_cm3_per_molecule_and_s": {"ωB97M-V": [-55.3, -47.4, -42.3, -38.6], "PW6B95-D3(BJ)": [-54.5, -46.8, -41.7, -38.1], "PBE0-D3(BJ)": [-56.1, -48.1, -42.8, -39.0], "r²SCAN-D4": [-52.9, -45.5, -40.7, -37.2], "range": [3.2, 2.6, 2.1, 1.8]}, "ωB97M-V_log10_chance_per_collision": [-45.7, -37.9, -32.7, -29.1], "ωB97M-V_limited_at_300_°C_by": "a saddle", "ωB97M-V_tunnelling_factor_at_the_highest_saddle": [1.3, 1.2, 1.1, 1.1]}, "run_times": ["search over shapes, conformers and spins, with the learned potential OrbMol-v2, 2 runs (27 to 35 atoms): 131 to 301 s each on 16 vCPUs (AMD EPYC).", "ωB97X-D3(BJ) relaxations and vibrations, and single points in four functionals, in PySCF (27 atoms): 2,065 s on 8 vCPUs (AMD EPYC).", "search over shapes, conformers and spins, with the learned potential OrbMol-v2, 2 runs (13 to 21 atoms): 18 to 102 s each on 4 vCPUs (AMD EPYC, Intel Xeon).", "ωB97X-D3(BJ) relaxations and vibrations, and single points in four functionals, in PySCF (21 atoms): 1,387 s on 16 vCPUs (AMD EPYC).", "ωB97X-D3(BJ) relaxations and vibrations, and single points in four functionals, in PySCF (35 atoms): 5,556 s on 32 vCPUs (Intel Xeon).", "ωB97X-D3(BJ) relaxations and vibrations, and single points in four functionals, in PySCF (13 atoms): 240 s on 4 vCPUs (Intel Xeon).", "search for a reaction's path, with the learned potential OrbMol-v2 (48 atoms): 5,910 s on 16 vCPUs (AMD EPYC).", "ωB97X-D3(BJ) saddle search and vibrations, and single points in four functionals, in PySCF (48 atoms): 12,797 s on 32 vCPUs (AMD EPYC).", "search for a reaction's path, with the learned potential OrbMol-v2 (48 atoms): 3,925 s on 32 vCPUs (AMD EPYC)."]}